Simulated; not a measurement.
{"formula": "FrSeO2F", "space_group": "P2_1/m", "property": "Bader charges", "method": {"name": "r²SCAN, with Bader's analysis of the density", "program": "our DFT code", "known_error": "In our tests on over 100 crystals, our DFT code's and VASP's mean charges of an element differed by 0.01 e in the median, and by about 0.3 e at most, in perchlorates, where our DFT code's match a calculation with all the electrons."}, "notes": ["A Bader charge is not an oxidation state: in a salt it's usually smaller, and in an alloy it also counts how the atoms share the space.", "Our own script averages the atoms' charges, and gives any maximum of the density on a bond between two like atoms of a non-metal or metalloid to those atoms.", "The values leave out spin–orbit coupling.", "The remaining notes are on the crystal's structure and ground state.", "Nearly all the compounds of Fr from which the hull is built are copies of like elements' compounds, so a missing competing phase is likelier than usual.", "The gap in r²SCAN is typically 20 to 30% too narrow, by our tests."], "values": {"mean_charges_e": {"Fr": 0.93, "Se": 2.05, "O": -1.14, "F": -0.7}, "mean_basin_volumes_Å3": {"Fr": 41.9, "Se": 17.6, "O": 19.3, "F": 18.2}}, "structure": {"cell": {"a": 4.92, "b": 6.609, "c": 7.757, "beta": 106.43}, "sites": [["Fr", "2e", 0.1678, 0.25, 0.319], ["Se", "2e", 0.4265, 0.25, 0.8581], ["O", "4f", 0.3507, 0.0496, 0.7285], ["F", "2e", 0.822, 0.25, 0.8951]], "relaxed_in": "r²SCAN", "starting_structure": "a guess, made by putting other elements into another crystal's structure, with its cell estimated from like compounds, by learned potentials and a fit to DFT's volumes"}, "ground_state": {"method": "r²SCAN", "program": "our DFT code", "energy_above_hull_meV_per_atom": 0, "magnetic_order": "none"}, "notes_on_the_results": {"notes": ["The basins leave out 4% of the cell, where the density is under 0.001 electrons per bohr³."]}, "run_times": {"this_property": ["Our DFT code, r²SCAN single point with Bader charges (10 atoms, 160 k-points): 18 s on 4 vCPUs (AMD EPYC)."]}}